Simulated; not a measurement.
{"series": "Ordered monolayers: R = 1H,1H,2H,2H-perfluorohexyl; bare Rh(111); 3.22 molecules per nm²", "what_changes": "the head", "about": "These values are gathered from the members' own records, and the series may have further members that aren't given here. A pair of members is compared in the methods that have both. The methods disagree on it if two put it in opposite orders, each by more than any stated margin, and it's otherwise too close to tell if one is within that margin. Signs are counted likewise. A percentage is null where the mean size is within the margin. Agreement between methods doesn't show that they're right.", "quantities": [{"quantity": "the energy of the equation, per molecule, in eV", "methods_and_checks": ["Plane-wave PAW DFT in VASP 6.6.1, at 0 K with no vibrations. rev-vdW-DF2 relaxed the structures, and r²SCAN+rVV10, optB88-vdW and BEEF-vdW are single points on those. These calculations missed our marks against measured monolayers, as their changes of work function are off by 69 to 87%, mostly too negative, and their energies are unchecked. A second, harder search of 55 random layers found a packing over 0.1 eV lower for 3 of them, by up to 0.3 eV (16%). It moved their changes of work function, which depend strongly on the packing, by about 0.14 eV (12%) on average, and by up to 1.6 eV."], "members": [{"member": "R–COOH → RCOO* + ½ H₂", "rev-vdW-DF2": -1.25, "r²SCAN+rVV10": -1.54, "optB88-vdW": -1.58, "BEEF-vdW": -1.02}, {"member": "R–PO(OH)₂ → RPO₃H* + ½ H₂", "rev-vdW-DF2": -1.79, "r²SCAN+rVV10": -2.22, "optB88-vdW": -2.16, "BEEF-vdW": -1.35}, {"member": "R–SH → RS* + ½ H₂", "rev-vdW-DF2": -2.41, "r²SCAN+rVV10": -2.71, "optB88-vdW": -2.63, "BEEF-vdW": -2.03}], "agreement": {"margin": 0.1, "all methods": {"on_each_member's_sign": {"agree": 3, "disagree": 0}, "on_each_pair's_order": {"agree": 3, "disagree": 0}}, "r²SCAN+rVV10 against rev-vdW-DF2": {"on_each_member's_sign": {"agree": 3, "disagree": 0}, "on_each_pair's_order": {"agree": 3, "disagree": 0}, "mean_difference": -0.34, "mean_absolute_difference_as_percent_of_the_mean_size": 18.7, "mean_absolute_difference_in_changes_between_members_as_percent_of_their_mean_size": 12.1}, "optB88-vdW against rev-vdW-DF2": {"on_each_member's_sign": {"agree": 3, "disagree": 0}, "on_each_pair's_order": {"agree": 3, "disagree": 0}, "mean_difference": -0.307, "mean_absolute_difference_as_percent_of_the_mean_size": 16.9, "mean_absolute_difference_in_changes_between_members_as_percent_of_their_mean_size": 12.9}, "BEEF-vdW against rev-vdW-DF2": {"on_each_member's_sign": {"agree": 3, "disagree": 0}, "on_each_pair's_order": {"agree": 3, "disagree": 0}, "mean_difference": 0.35, "mean_absolute_difference_as_percent_of_the_mean_size": 19.3, "mean_absolute_difference_in_changes_between_members_as_percent_of_their_mean_size": 18.1}}}, {"quantity": "the change of work function, in eV", "methods_and_checks": ["Plane-wave PAW DFT in VASP 6.6.1, at 0 K with no vibrations. rev-vdW-DF2 relaxed the structures, and r²SCAN+rVV10, optB88-vdW and BEEF-vdW are single points on those. These calculations missed our marks against measured monolayers, as their changes of work function are off by 69 to 87%, mostly too negative, and their energies are unchecked. A second, harder search of 55 random layers found a packing over 0.1 eV lower for 3 of them, by up to 0.3 eV (16%). It moved their changes of work function, which depend strongly on the packing, by about 0.14 eV (12%) on average, and by up to 1.6 eV."], "members": [{"member": "R–COOH → RCOO* + ½ H₂", "rev-vdW-DF2": 0.53, "r²SCAN+rVV10": 0.6, "optB88-vdW": 0.59, "BEEF-vdW": 0.73}, {"member": "R–PO(OH)₂ → RPO₃H* + ½ H₂", "rev-vdW-DF2": 0.0, "r²SCAN+rVV10": 0.08, "optB88-vdW": 0.05, "BEEF-vdW": 0.21}, {"member": "R–SH → RS* + ½ H₂", "rev-vdW-DF2": -0.15, "r²SCAN+rVV10": -0.09, "optB88-vdW": -0.1, "BEEF-vdW": 0.03}], "agreement": {"margin": 0.3, "all methods": {"on_each_member's_sign": {"agree": 1, "disagree": 0, "too_close_to_tell": 2}, "on_each_pair's_order": {"agree": 2, "disagree": 0, "too_close_to_tell": 1}}, "r²SCAN+rVV10 against rev-vdW-DF2": {"on_each_member's_sign": {"agree": 1, "disagree": 0, "too_close_to_tell": 2}, "on_each_pair's_order": {"agree": 2, "disagree": 0, "too_close_to_tell": 1}, "mean_difference": 0.07, "mean_absolute_difference_as_percent_of_the_mean_size": null, "mean_absolute_difference_in_changes_between_members_as_percent_of_their_mean_size": 2.9}, "optB88-vdW against rev-vdW-DF2": {"on_each_member's_sign": {"agree": 1, "disagree": 0, "too_close_to_tell": 2}, "on_each_pair's_order": {"agree": 2, "disagree": 0, "too_close_to_tell": 1}, "mean_difference": 0.0533, "mean_absolute_difference_as_percent_of_the_mean_size": null, "mean_absolute_difference_in_changes_between_members_as_percent_of_their_mean_size": 1.5}, "BEEF-vdW against rev-vdW-DF2": {"on_each_member's_sign": {"agree": 1, "disagree": 0, "too_close_to_tell": 2}, "on_each_pair's_order": {"agree": 2, "disagree": 0, "too_close_to_tell": 1}, "mean_difference": 0.197, "mean_absolute_difference_as_percent_of_the_mean_size": null, "mean_absolute_difference_in_changes_between_members_as_percent_of_their_mean_size": 4.4}}}]}